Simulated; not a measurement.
{"formula": "Ga2O(PO4)", "space_group": "P-1", "property": "lattice thermal conductivity", "of": {"temperature_K": 300}, "method": {"name": "the phonons' Boltzmann equation with three-phonon, four-phonon and isotope scattering, and wave-like tunnelling between branches, on forces from r²SCAN", "program": "The DFT code, phono3py 4.13 and FourPhonon 1.3, with our own scripts for the force constants", "known_error": "In our test of r²SCAN near 300 K on 44 crystals that are bonded in three dimensions, it lay typically 13% above single crystals' measured values and 50% above polycrystals', and one in ten was off by a factor of 2."}, "notes": ["The crystal is taken as perfectly ordered, and any mixing of its elements on one kind of site, as in a solid solution, would usually lower the conductivity, and greatly if their masses differ widely.", "The conductivity is a mean over directions, for the perfect lattice as it is at 0 K, whether or not that survives to this temperature.", "The force constants were fitted to the forces in 142 randomly displaced supercells, with Born charges found by perturbation theory with r²SCAN.", "The strongest bonds set the cubic forces' share, which says little of a loosely held atom.", "The carriers' medians are weighted by the heat that each mode carries, and that of the free path needn't be the product of the other two. These medians follow whichever modes still carry the heat, so more scattering can raise them.", "Branches are counted from the lowest at each wavevector.", "The phonons' mesh has 441 wavevectors, and a listed mode's share of the heat is that of all its equivalent wavevectors together. The modes nearest Γ also stand for the longer waves that the mesh misses, so their shares, and those of the lowest frequencies, depend on the mesh. The four-phonon rates are sampled at random, so the lifetime and share of a mode that is scattered mostly that way can be far off.", "Tunnelling between branches is in the conductivity, and is left out of the shares of the heat and of the medians.", "An element's sites are numbered in the order in which the structure lists them.", "Wavevectors q are in the reciprocal axes of the conventional cell.", "The remaining notes are on the crystal's structure and ground state.", "The gap in r²SCAN is typically 20 to 30% too narrow, by our tests."], "structure": {"cell": {"a": 4.699, "b": 6.376, "c": 6.627, "alpha": 110.16, "beta": 105.3, "gamma": 101.5}, "sites": [["Ga", "2i", 0.0584, 0.3175, 0.4823], ["Ga", "2i", 0.3523, 0.8696, 0.2526], ["P", "2i", 0.3384, 0.317, 0.1115], ["O", "2i", 0.0765, 0.3031, 0.9129], ["O", "2i", 0.217, 0.1749, 0.2402], ["O", "2i", 0.2519, 0.9234, 0.5308], ["O", "2i", 0.4173, 0.7772, 0.9646], ["O", "2i", 0.4968, 0.582, 0.2894]], "relaxed_in": "r²SCAN", "starting_structure": "a guess, made by putting other elements into another crystal's structure, and relaxing or resizing it with learned potentials"}, "values": {"conductivity_W_per_m_K": 2.9, "conductivity_by_axis_W_per_m_K": {"a": 3.1, "b": 2.3, "c": 2.8}, "principal_conductivities_W_per_m_K": [2.0, 3.2, 3.4], "isotopically_pure_conductivity_W_per_m_K": 2.9, "conductivity_in_100_nm_grains_W_per_m_K": 2.4, "conductivity_by_axis_within_one_100_nm_grain_W_per_m_K": {"a": 2.7, "b": 1.8, "c": 2.4}, "frequency_below_which_heat_is_carried_in_100_nm_grains_cm-1": {"50%": 111, "90%": 373}, "percent_of_heat_by_the_lowest_three_branches_in_100_nm_grains": 46, "lattice_thermal_diffusivity_mm2_per_s": 1.1, "isochoric_heat_capacity_MJ_per_m3_K": 2.65, "heat_carriers": {"median_free_path_nm": 8.8, "median_speed_km_per_s": 3.3, "median_lifetime_ps": 2.3, "percent_of_heat_capacity_that_carries_half_the_heat": 0.85}, "frequency_below_which_heat_is_carried_cm-1": {"50%": 79, "90%": 323}, "percent_of_heat_by_frequency_cm-1": {"0 to 50": 28, "50 to 100": 27, "100 to 150": 15, "150 to 200": 8, "200 to 250": 6, "250 to 300": 4, "300 to 350": 2, "350 to 400": 2, "400 to 450": 2, "450 to 500": 1, "over 500": 4}, "percent_of_heat_by_branch": {"1": 19, "2": 26, "3": 11, "4": 9, "5": 3, "6": 3, "7 to 48": 30}, "modes_that_carry_the_most_heat": [{"branch": 2, "at": "q = (0, 1/7, 0)", "equivalent_wavevectors": 2, "frequency_cm-1": 35, "speed_km_per_s": 4.1, "lifetime_ps": 53, "percent_of_heat": 7.3}, {"branch": 1, "at": "q = (0, 0, 1/7)", "equivalent_wavevectors": 2, "frequency_cm-1": 27, "speed_km_per_s": 3.5, "lifetime_ps": 31, "percent_of_heat": 3.0}, {"branch": 2, "at": "q = (1/9, 0, −1/7)", "equivalent_wavevectors": 2, "frequency_cm-1": 37, "speed_km_per_s": 3.9, "lifetime_ps": 22, "percent_of_heat": 2.8}, {"branch": 1, "at": "q = (1/9, 0, 0)", "equivalent_wavevectors": 2, "frequency_cm-1": 30, "speed_km_per_s": 3.9, "lifetime_ps": 18, "percent_of_heat": 2.4}, {"branch": 1, "at": "q = (1/9, 0, −1/7)", "equivalent_wavevectors": 2, "frequency_cm-1": 33, "speed_km_per_s": 3.7, "lifetime_ps": 20, "percent_of_heat": 2.4}, {"branch": 3, "at": "q = (0, 1/7, 0)", "equivalent_wavevectors": 2, "frequency_cm-1": 58, "speed_km_per_s": 6.8, "lifetime_ps": 5.9, "percent_of_heat": 2.2}, {"branch": 2, "at": "q = (1/9, 0, 0)", "equivalent_wavevectors": 2, "frequency_cm-1": 39, "speed_km_per_s": 4.3, "lifetime_ps": 9.6, "percent_of_heat": 1.5}, {"branch": 2, "at": "q = (1/9, −1/7, 0)", "equivalent_wavevectors": 2, "frequency_cm-1": 38, "speed_km_per_s": 3.8, "lifetime_ps": 13, "percent_of_heat": 1.5}], "heat_capacity_weighted_anharmonic_linewidth_percent_of_frequency": 3.5, "cubic_forces_at_classical_thermal_displacements_percent_of_harmonic": 13, "four_phonon_percent_of_heat_carrying_phonons_scattering": 20, "tunnelling_percent_of_conductivity": 17}, "ground_state": {"method": "r²SCAN", "program": "dft", "energy_above_hull_meV_per_atom": 62, "magnetic_order": "none"}, "notes_on_the_results": {"notes": ["The direction of the lowest principal value lies 29° from b.", "The conductivity would be 38% higher without four-phonon scattering, and unchanged in the relaxation-time approximation.", "Our own correction for the longest sound waves, which phono3py's mesh samples poorly, gives 13% of the conductivity.", "The grains' walls are taken to scatter every phonon. The conductivity in grains includes 0.49 W/(m K) of tunnelling, which was calculated again with the walls' scattering added to the modes' widths. The values by axis within one grain include tunnelling.", "Tunnelling isn't calculated again for the mean values without four-phonon scattering and with one isotope of each element, but is held at 0.49 W/(m K).", "By the fitted force constants, the lowest optical mode at Γ is 80 cm⁻¹, with 98% of its kinetic energy on Ga (80% on Ga2 and 18% on Ga1); and the lowest mode of the waves that double the cell, at q = (0, 1/2, 0), is 55 cm⁻¹, with 74% of its kinetic energy on Ga (54% on Ga1 and 21% on Ga2) and 18% on O. A mode can be low because its atoms are heavy, so these shares needn't show which atom is held most loosely.", "A separate calculation of its harmonic spectrum, by frozen waves, found no imaginary mode at its own wavevectors."]}, "run_times": {"this_property": ["Drawing of randomly displaced supercells: 2 s on 4 vCPUs (AMD EPYC).", "r²SCAN single point, 88 runs: from 7 s (64 atoms, 2×2×2 k-mesh) to 24 s (80 atoms, 9 k-points) on 16 vCPUs, summing to 18 min.", "r²SCAN single point, 58 runs: from 11 s (48 atoms, 4 k-points) to 40 s (64 atoms, 6 k-points) on 4 vCPUs (Intel Xeon), summing to 23 min.", "r²SCAN DFPT permittivity and Born charges with their ground state (16 atoms, 60 k-points, further k-points of its own for the field's response): 31 s on 16 vCPUs (Intel Xeon).", "phono3py and FourPhonon, phonon Boltzmann transport with three-phonon scattering and randomly sampled four-phonon processes, after a fit of force constants to given forces (16 atoms, 441 three-phonon q-points): 10 min on 16 vCPUs (AMD EPYC).", "Together these used 9.2 vCPU-hours."]}}